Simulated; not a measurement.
{"material": "P6₃/mmc MoS₂(0001) on P2/c YTaO₄(001)", "family": "junctions of semiconductors and insulators", "design": {"substrate": "YTaO4", "film": "MoS2", "fit": 1}, "method": "One abrupt interface between two stoichiometric slabs in vacuum, at 0 K, with the film strained to the substrate. Indices are on the axes of each space group's standard setting. Each crystal was relaxed beforehand in r²SCAN+rVV10 in VASP. The learned potential PET-MAD ranked its faces and endings, and with D3 chose the arrangement, and but for magnetic metals and some other magnets set the film's thinning and inner displacements and each slab's far face, which DFT holds as they are. r²SCAN+rVV10 in our DFT code (PAW, 480 eV, dipole correction) relaxed up to 6 Å on each side of the interface, and the same atoms of each slab alone, for up to three pairs of endings. The values are those of the pair with the highest work of separation less the cost of its two cuts, which is the potential's less what the bare slabs gain in DFT. Band edges are those of the unstrained bulk crystals in HSE06, plus any spin–orbit shift from r²SCAN in VASP, lined up by the atoms' potentials in each slab's middle, and followed to the interface along any field there.", "check_against_measurements": {"summary": "The valence offsets were compared with published measurements on 103 pairs, whatever face was measured, and the conduction offsets on 40, many of them derived from measured gaps. They were 0.91 and 0.93 eV off (root mean square). Half of the valence offsets were within 0.38 eV, but 19 missed by over 1 eV, and the worst by 3.9 eV. Sorted afterwards, those with a face that is said to be made neutral by a partly filled plane, or with a warning of a field, did no better than predicting no change, and those with a gap of over 6 eV were about 1.2 eV off. The work and the dipole are unchecked. About a fifth of the library was added after this comparison: most of its magnets, ordered alloys and semimetals, every crystal of over 24 atoms, and those with Pr, Nd or a noble gas.", "properties": {"valence offset": {"bar": "missed, with a mean error in a change of 0.92 eV, against a bar of 0.35 and 1.76 for predicting no change", "least_change_taken_as_resolved": "0.95 eV"}, "conduction offset": {"bar": "missed, with a mean error in a change of 0.70 eV, against a bar of 0.35 and 1.42 for predicting no change", "least_change_taken_as_resolved": "0.95 eV"}}}, "warnings": ["Nothing tests how far the two crystals would react in time, or whether this interface could be grown. Other faces, endings or oxygen contents can give very different values."], "caution": "Some of these results are doubtful; see the notes after them.", "substrate": {"formula": "YTaO4", "space_group": "P2/c", "lattice_lengths_A": [5.108, 5.432, 5.293], "face": "(001)", "cells_in_the_ending": 1, "outer_planes_before_relaxing": "O, O at 0.5 Å, YTa at 1.3 Å, O at 2.1 Å (the cut goes through a plane of O₂, and leaves it partly filled, with O)", "on_the_relaxed_bare_face": "each element's outermost atom lies at a depth of 0.0 Å for O, 1.1 Å for Ta and 1.1 Å for Y", "hse06_gap_eV": 5.63, "r2scan_rvv10_gap_without_spin_orbit_coupling_eV": 4.56, "spin_orbit_coupling_included": true, "bare_ionisation_energy_eV": 8.63, "bare_electron_affinity_eV": 3.0}, "film": {"formula": "MoS2", "space_group": "P6_3/mmc", "lattice_lengths_A": [3.175, 3.175, 12.402], "face": "(0001)", "cells_in_the_ending": 1, "outer_planes_before_relaxing": "S, Mo at 1.6 Å", "on_the_relaxed_bare_face": "each element's outermost atom lies at a depth of 0.0 Å for S and 1.6 Å for Mo", "note": "The lattice lengths are the unstrained crystal's, and the bare levels the strained film's.", "hse06_gap_eV": 1.45, "r2scan_rvv10_gap_without_spin_orbit_coupling_eV": 1.01, "spin_orbit_coupling_included": true, "bare_ionisation_energy_eV": 5.61, "bare_electron_affinity_eV": 4.17}, "fit": "10 cells of MoS₂(0001) on 3 of YTaO₄(001), with [1-100] along [010], in 83.2 Å² and 246 atoms; the film is strained by −1.2% and −3.5% in the plane and +1.6% along its normal", "values": {"valence_offset_eV": 2.96, "conduction_offset_eV": -1.23, "work_of_separation_J_per_m2": 0.34, "shortest_distance_across_A": 2.95, "interface_dipole_eV": -0.06, "alignment": "straddling (type I), with the lower conduction edge in MoS₂ and the higher valence edge in MoS₂"}, "standard_errors": {}, "definitions": {"valence_offset_eV": "The film's valence edge less the substrate's.", "conduction_offset_eV": "The film's conduction edge less the substrate's.", "work_of_separation_J_per_m2": "The energy to part the interface into two relaxed slabs, with the film still strained.", "shortest_distance_across_A": "The shortest distance between an atom of the substrate and one of the film.", "interface_dipole_eV": "How far joining raises the film's levels against the substrate's, from where a common vacuum level puts them."}, "search": ["the learned potential PET-MAD, with D3's dispersion, relaxed 32 placings, and has a work of separation of 0.37 J/m² for this one", "YTaO₄ ends, before relaxing and in one cell of its face, in O, O at 0.5 Å, YTa at 1.3 Å, O at 2.1 Å (the cut goes through a plane of O₂, and leaves it partly filled, with O)", "MoS₂ ends, before relaxing and in one cell of its face, in S, Mo at 1.6 Å"], "other_endings": [], "bonding": "shortest distance across 2.95 Å (S–O, the film's atom first); contacts within 1.17 times their covalent radii and 0.7 Å of both atoms' shortest: none", "structure": {"cell_A": [[0.0, 5.432, 0.0], [-15.325, 0.0, 0.0], [0.0, 0.0, 56.0]], "symbols": "O O Y Ta O O O O Y Ta O O O O Y Ta O O O O Y Ta O O O O Y Ta O O O O Y Ta O O O O Y Ta O O O O Y Ta O O O O Y Ta O O O O Y Ta O O O O Y Ta O O O O Y Ta O O O O Y Ta O O O O Y Ta O O O O Y Ta O O O O Y Ta O O O O Y Ta O O O O Y Ta O O O O Y Ta O O O O Y Ta O O O O Y Ta O O S Mo S S Mo S S Mo S S Mo S S Mo S S Mo S S Mo S S Mo S S Mo S S Mo S S Mo S S Mo S S Mo S S Mo S S Mo S S Mo S S Mo S S Mo S S Mo S S Mo S S Mo S S Mo S S Mo S S Mo S S Mo S S Mo S S Mo S S Mo S S Mo S S Mo S S Mo S S Mo S S Mo S S Mo S S Mo S S Mo S S Mo S S Mo S S Mo S S Mo S", "substrate_atoms": 126, "positions_from_the_learned_potential_A": [[-10.01, 2.72, 6.85], [-6.91, 0.32, 7.02], [-8.39, 4.14, 7.94], [-5.81, 1.51, 7.9], [-9.6, 0.37, 8.65], [-7.12, 2.47, 8.99], [-9.77, 2.99, 9.46], [-7.18, 5.03, 9.71], [-8.57, 1.29, 10.54], [-6.0, 3.82, 10.55], [-9.97, 5.04, 11.36], [-7.35, 3.03, 11.76], [-10.08, 2.42, 11.97], [-7.49, 0.44, 12.39], [-8.86, 4.16, 13.18], [-6.31, 1.66, 13.18], [-5.13, 0.44, 13.98], [-7.64, 2.38, 14.46], [-5.28, 3.05, 14.54], [-7.79, 4.99, 15.02], [-9.16, 1.27, 15.81], [-6.61, 3.77, 15.81], [-5.43, 4.99, 16.61], [-7.94, 3.05, 17.09], [-5.58, 2.38, 17.17], [-8.09, 0.44, 17.65], [-9.46, 4.16, 18.44], [-6.91, 1.66, 18.44], [-5.73, 0.44, 19.23], [-8.24, 2.42, 19.65], [-5.87, 3.04, 19.87], [-8.36, 5.05, 20.28], [-9.76, 1.29, 21.08], [-7.21, 3.82, 21.07], [-6.06, 5.04, 21.93], [-8.54, 2.98, 22.17], [-6.08, 2.48, 22.63], [-8.75, 0.37, 22.99], [-9.95, 4.15, 23.72], [-7.42, 1.53, 23.69], [-6.31, 0.37, 24.59], [-8.29, 2.77, 24.74], [-4.91, 2.72, 6.85], [-1.8, 0.32, 7.02], [-3.28, 4.14, 7.94], [-0.7, 1.51, 7.9], [-4.49, 0.37, 8.65], [-2.02, 2.47, 8.99], [-4.66, 2.99, 9.46], [-2.07, 5.03, 9.71], [-3.46, 1.29, 10.54], [-0.89, 3.82, 10.55], [-4.86, 5.04, 11.36], [-2.24, 3.03, 11.76], [-4.97, 2.42, 11.97], [-2.38, 0.44, 12.39], [-3.75, 4.16, 13.18], [-1.2, 1.66, 13.18], [-0.02, 0.44, 13.98], [-2.53, 2.38, 14.46], [-0.17, 3.05, 14.54], [-2.68, 4.99, 15.02], [-4.06, 1.27, 15.81], [-1.5, 3.77, 15.81], [-0.32, 4.99, 16.61], [-2.83, 3.05, 17.09], [-0.47, 2.38, 17.17], [-2.98, 0.44, 17.65], [-4.36, 4.16, 18.44], [-1.8, 1.66, 18.44], [-0.62, 0.44, 19.23], [-3.13, 2.42, 19.66], [-0.76, 3.03, 19.87], [-3.25, 5.04, 20.28], [-4.65, 1.29, 21.08], [-2.11, 3.82, 21.08], [-0.94, 5.03, 21.92], [-3.43, 2.97, 22.19], [-0.97, 2.48, 22.65], [-3.63, 0.35, 22.97], [-4.85, 4.15, 23.73], [-2.31, 1.5, 23.7], [-1.21, 0.31, 24.59], [-3.21, 2.69, 24.77], [-15.12, 2.72, 6.85], [-12.02, 0.32, 7.02], [-13.49, 4.14, 7.94], [-10.92, 1.51, 7.9], [-14.7, 0.37, 8.65], [-12.23, 2.47, 8.99], [-14.88, 2.99, 9.46], [-12.28, 5.03, 9.71], [-13.68, 1.29, 10.54], [-11.11, 3.82, 10.55], [-15.08, 5.04, 11.36], [-12.46, 3.03, 11.76], [-15.19, 2.42, 11.97], [-12.6, 0.44, 12.39], [-13.97, 4.16, 13.18], [-11.42, 1.66, 13.18], [-10.24, 0.44, 13.98], [-12.75, 2.38, 14.46], [-10.39, 3.05, 14.54], [-12.9, 4.99, 15.02], [-14.27, 1.27, 15.81], [-11.72, 3.77, 15.81], [-10.54, 4.99, 16.61], [-13.05, 3.05, 17.09], [-10.69, 2.38, 17.17], [-13.2, 0.44, 17.65], [-14.57, 4.16, 18.44], [-12.02, 1.66, 18.44], [-10.84, 0.44, 19.23], [-13.35, 2.42, 19.66], [-10.98, 3.04, 19.87], [-13.47, 5.05, 20.28], [-14.87, 1.29, 21.08], [-12.33, 3.82, 21.07], [-11.16, 5.04, 21.93], [-13.65, 2.98, 22.18], [-11.18, 2.47, 22.63], [-13.86, 0.38, 22.99], [-15.05, 4.14, 23.72], [-12.51, 1.5, 23.7], [-11.43, 0.31, 24.59], [-13.35, 2.75, 24.75], [-3.37, 0.64, 49.15], [-1.84, 1.55, 47.57], [-3.37, 0.64, 46.0], [-1.83, 1.55, 42.95], [-3.36, 0.64, 41.38], [-1.83, 1.55, 39.8], [-3.36, 0.65, 36.66], [-1.83, 1.56, 35.08], [-3.36, 0.65, 33.5], [-1.8, 1.57, 30.48], [-3.34, 0.66, 28.91], [-1.81, 1.56, 27.34], [-6.43, 0.64, 49.15], [-4.9, 1.55, 47.57], [-6.44, 0.64, 46.0], [-4.89, 1.55, 42.95], [-6.43, 0.64, 41.38], [-4.89, 1.55, 39.8], [-6.42, 0.65, 36.66], [-4.89, 1.56, 35.08], [-6.43, 0.65, 33.5], [-4.87, 1.56, 30.49], [-6.4, 0.64, 28.9], [-4.87, 1.56, 27.32], [-4.9, 3.36, 49.15], [-3.37, 4.27, 47.57], [-4.9, 3.36, 46.0], [-3.36, 4.27, 42.95], [-4.89, 3.36, 41.38], [-3.36, 4.27, 39.8], [-4.89, 3.36, 36.66], [-3.36, 4.28, 35.08], [-4.89, 3.36, 33.5], [-3.34, 4.28, 30.48], [-4.87, 3.36, 28.9], [-3.35, 4.3, 27.32], [-9.5, 0.64, 49.15], [-7.97, 1.55, 47.57], [-9.5, 0.64, 46.0], [-7.96, 1.55, 42.95], [-9.49, 0.64, 41.38], [-7.96, 1.55, 39.8], [-9.49, 0.65, 36.66], [-7.96, 1.56, 35.08], [-9.49, 0.65, 33.5], [-7.94, 1.56, 30.47], [-9.47, 0.65, 28.9], [-7.93, 1.54, 27.34], [-7.97, 3.36, 49.15], [-6.44, 4.27, 47.57], [-7.97, 3.36, 46.0], [-6.42, 4.27, 42.95], [-7.96, 3.36, 41.38], [-6.42, 4.27, 39.8], [-7.96, 3.36, 36.66], [-6.43, 4.28, 35.08], [-7.96, 3.36, 33.5], [-6.41, 4.27, 30.48], [-7.94, 3.36, 28.89], [-6.4, 4.27, 27.31], [-12.56, 0.64, 49.15], [-11.03, 1.55, 47.57], [-12.57, 0.64, 46.0], [-11.02, 1.55, 42.95], [-12.56, 0.64, 41.38], [-11.02, 1.55, 39.8], [-12.55, 0.65, 36.66], [-11.02, 1.56, 35.08], [-12.56, 0.65, 33.5], [-11.0, 1.57, 30.48], [-12.53, 0.65, 28.9], [-11.0, 1.58, 27.32], [-11.03, 3.36, 49.15], [-9.5, 4.27, 47.57], [-11.03, 3.36, 46.0], [-9.49, 4.27, 42.95], [-11.02, 3.36, 41.38], [-9.49, 4.27, 39.8], [-11.02, 3.36, 36.66], [-9.49, 4.28, 35.08], [-11.02, 3.36, 33.5], [-9.47, 4.28, 30.47], [-11.0, 3.37, 28.9], [-9.47, 4.29, 27.31], [-0.3, 0.64, 49.15], [-14.1, 1.55, 47.57], [-0.31, 0.64, 46.0], [-14.09, 1.55, 42.95], [-0.3, 0.64, 41.38], [-14.09, 1.55, 39.8], [-0.3, 0.65, 36.66], [-14.09, 1.56, 35.08], [-0.3, 0.65, 33.5], [-14.07, 1.56, 30.48], [-0.28, 0.64, 28.9], [-14.07, 1.55, 27.33], [-14.1, 3.36, 49.15], [-12.57, 4.27, 47.57], [-14.1, 3.36, 46.0], [-12.55, 4.27, 42.95], [-14.09, 3.36, 41.38], [-12.55, 4.27, 39.8], [-14.09, 3.36, 36.66], [-12.56, 4.28, 35.08], [-14.09, 3.36, 33.5], [-12.54, 4.28, 30.48], [-14.06, 3.36, 28.89], [-12.53, 4.28, 27.32], [-1.84, 3.36, 49.15], [-0.31, 4.27, 47.57], [-1.84, 3.36, 46.0], [-0.29, 4.27, 42.95], [-1.83, 3.36, 41.38], [-0.3, 4.27, 39.8], [-1.83, 3.36, 36.66], [-0.3, 4.28, 35.08], [-1.83, 3.36, 33.5], [-0.27, 4.27, 30.47], [-1.81, 3.37, 28.89], [-0.27, 4.27, 27.3]], "relaxed_positions_A": [[-10.01, 2.72, 6.85], [-6.91, 0.32, 7.02], [-8.39, 4.14, 7.94], [-5.81, 1.51, 7.9], [-9.6, 0.37, 8.65], [-7.12, 2.47, 8.99], [-9.77, 2.99, 9.46], [-7.18, 5.03, 9.71], [-8.57, 1.29, 10.54], [-6.0, 3.82, 10.55], [-9.97, 5.04, 11.36], [-7.35, 3.03, 11.76], [-10.08, 2.42, 11.97], [-7.49, 0.44, 12.39], [-8.86, 4.16, 13.18], [-6.31, 1.66, 13.18], [-5.13, 0.44, 13.98], [-7.64, 2.38, 14.46], [-5.28, 3.05, 14.54], [-7.79, 4.99, 15.02], [-9.16, 1.27, 15.81], [-6.61, 3.77, 15.81], [-5.43, 4.99, 16.61], [-7.94, 3.05, 17.09], [-5.58, 2.38, 17.17], [-8.09, 0.44, 17.65], [-9.46, 4.16, 18.44], [-6.91, 1.66, 18.44], [-5.73, 0.44, 19.23], [-8.25, 2.42, 19.65], [-5.87, 3.04, 19.85], [-8.37, 5.04, 20.27], [-9.76, 1.29, 21.08], [-7.22, 3.81, 21.07], [-6.07, 5.05, 21.92], [-8.55, 2.98, 22.16], [-6.09, 2.49, 22.59], [-8.76, 0.38, 22.98], [-9.96, 4.16, 23.72], [-7.43, 1.54, 23.67], [-6.31, 0.39, 24.57], [-8.28, 2.78, 24.72], [-4.91, 2.72, 6.85], [-1.8, 0.32, 7.02], [-3.28, 4.14, 7.94], [-0.7, 1.51, 7.9], [-4.49, 0.37, 8.65], [-2.02, 2.47, 8.99], [-4.66, 2.99, 9.46], [-2.07, 5.03, 9.71], [-3.46, 1.29, 10.54], [-0.89, 3.82, 10.55], [-4.86, 5.04, 11.36], [-2.24, 3.03, 11.76], [-4.97, 2.42, 11.97], [-2.38, 0.44, 12.39], [-3.75, 4.16, 13.18], [-1.2, 1.66, 13.18], [-0.02, 0.44, 13.98], [-2.53, 2.38, 14.46], [-0.17, 3.05, 14.54], [-2.68, 4.99, 15.02], [-4.06, 1.27, 15.81], [-1.5, 3.77, 15.81], [-0.32, 4.99, 16.61], [-2.83, 3.05, 17.09], [-0.47, 2.38, 17.17], [-2.98, 0.44, 17.65], [-4.36, 4.16, 18.44], [-1.8, 1.66, 18.44], [-0.62, 0.44, 19.23], [-3.14, 2.42, 19.66], [-0.76, 3.04, 19.86], [-3.26, 5.03, 20.27], [-4.65, 1.29, 21.08], [-2.11, 3.81, 21.08], [-0.96, 5.05, 21.92], [-3.44, 2.97, 22.18], [-0.98, 2.49, 22.62], [-3.64, 0.36, 22.96], [-4.86, 4.16, 23.71], [-2.32, 1.52, 23.68], [-1.21, 0.34, 24.57], [-3.21, 2.7, 24.75], [-15.12, 2.72, 6.85], [-12.02, 0.32, 7.02], [-13.49, 4.14, 7.94], [-10.92, 1.51, 7.9], [-14.7, 0.37, 8.65], [-12.23, 2.47, 8.99], [-14.88, 2.99, 9.46], [-12.28, 5.03, 9.71], [-13.68, 1.29, 10.54], [-11.11, 3.82, 10.55], [-15.08, 5.04, 11.36], [-12.46, 3.03, 11.76], [-15.19, 2.42, 11.97], [-12.6, 0.44, 12.39], [-13.97, 4.16, 13.18], [-11.42, 1.66, 13.18], [-10.24, 0.44, 13.98], [-12.75, 2.38, 14.46], [-10.39, 3.05, 14.54], [-12.9, 4.99, 15.02], [-14.27, 1.27, 15.81], [-11.72, 3.77, 15.81], [-10.54, 4.99, 16.61], [-13.05, 3.05, 17.09], [-10.69, 2.38, 17.17], [-13.2, 0.44, 17.65], [-14.57, 4.16, 18.44], [-12.02, 1.66, 18.44], [-10.84, 0.44, 19.23], [-13.36, 2.42, 19.66], [-10.98, 3.04, 19.85], [-13.48, 5.04, 20.27], [-14.87, 1.29, 21.08], [-12.33, 3.81, 21.07], [-11.18, 5.05, 21.92], [-13.66, 2.98, 22.17], [-11.19, 2.48, 22.6], [-13.87, 0.38, 22.98], [-15.06, 4.16, 23.72], [-12.52, 1.53, 23.68], [-11.42, 0.35, 24.57], [-13.36, 2.76, 24.74], [-3.35, 0.62, 49.28], [-1.82, 1.53, 47.7], [-3.35, 0.62, 46.12], [-1.8, 1.53, 43.08], [-3.34, 0.62, 41.5], [-1.8, 1.53, 39.92], [-3.34, 0.63, 36.78], [-1.81, 1.54, 35.2], [-3.34, 0.63, 33.62], [-1.81, 1.55, 30.52], [-3.34, 0.64, 28.94], [-1.81, 1.55, 27.37], [-6.41, 0.62, 49.28], [-4.88, 1.53, 47.7], [-6.41, 0.62, 46.12], [-4.87, 1.53, 43.08], [-6.4, 0.62, 41.5], [-4.87, 1.53, 39.92], [-6.4, 0.63, 36.78], [-4.87, 1.54, 35.2], [-6.4, 0.63, 33.62], [-4.87, 1.55, 30.52], [-6.4, 0.63, 28.94], [-4.87, 1.54, 27.36], [-4.88, 3.33, 49.28], [-3.35, 4.24, 47.7], [-4.88, 3.33, 46.12], [-3.34, 4.25, 43.08], [-4.87, 3.34, 41.5], [-3.34, 4.25, 39.92], [-4.87, 3.34, 36.78], [-3.34, 4.25, 35.2], [-4.87, 3.34, 33.62], [-3.34, 4.26, 30.51], [-4.87, 3.35, 28.94], [-3.35, 4.28, 27.36], [-9.48, 0.62, 49.28], [-7.95, 1.53, 47.7], [-9.48, 0.62, 46.12], [-7.93, 1.53, 43.08], [-9.47, 0.62, 41.5], [-7.93, 1.53, 39.92], [-9.47, 0.63, 36.78], [-7.93, 1.54, 35.2], [-9.47, 0.63, 33.62], [-7.94, 1.55, 30.52], [-9.47, 0.63, 28.94], [-7.93, 1.53, 27.37], [-7.94, 3.33, 49.28], [-6.41, 4.24, 47.7], [-7.95, 3.33, 46.12], [-6.4, 4.25, 43.08], [-7.93, 3.34, 41.5], [-6.4, 4.25, 39.92], [-7.93, 3.34, 36.78], [-6.4, 4.25, 35.2], [-7.93, 3.34, 33.62], [-6.41, 4.25, 30.51], [-7.94, 3.34, 28.92], [-6.4, 4.25, 27.35], [-12.54, 0.62, 49.28], [-11.01, 1.53, 47.7], [-12.54, 0.62, 46.12], [-11.0, 1.53, 43.08], [-12.53, 0.62, 41.5], [-11.0, 1.53, 39.92], [-12.53, 0.63, 36.78], [-11.0, 1.54, 35.2], [-12.53, 0.63, 33.62], [-11.0, 1.55, 30.52], [-12.53, 0.63, 28.94], [-11.0, 1.56, 27.37], [-11.01, 3.33, 49.28], [-9.48, 4.24, 47.7], [-11.01, 3.33, 46.12], [-9.47, 4.25, 43.08], [-11.0, 3.34, 41.5], [-9.47, 4.25, 39.92], [-11.0, 3.34, 36.78], [-9.47, 4.25, 35.2], [-11.0, 3.34, 33.62], [-9.46, 4.26, 30.51], [-11.0, 3.35, 28.94], [-9.48, 4.27, 27.34], [-0.28, 0.62, 49.28], [-14.08, 1.53, 47.7], [-0.28, 0.62, 46.12], [-14.06, 1.53, 43.08], [-0.27, 0.62, 41.5], [-14.06, 1.53, 39.92], [-0.27, 0.63, 36.78], [-14.06, 1.54, 35.2], [-0.27, 0.63, 33.62], [-14.07, 1.54, 30.52], [-0.28, 0.63, 28.94], [-14.07, 1.53, 27.36], [-14.07, 3.33, 49.28], [-12.54, 4.24, 47.7], [-14.08, 3.33, 46.12], [-12.53, 4.25, 43.08], [-14.06, 3.34, 41.5], [-12.53, 4.25, 39.92], [-14.06, 3.34, 36.78], [-12.53, 4.25, 35.2], [-14.06, 3.34, 33.62], [-12.54, 4.26, 30.52], [-14.06, 3.34, 28.93], [-12.54, 4.27, 27.36], [-1.81, 3.33, 49.28], [-0.28, 4.24, 47.7], [-1.82, 3.33, 46.12], [-0.27, 4.25, 43.08], [-1.8, 3.34, 41.5], [-0.27, 4.25, 39.92], [-1.8, 3.34, 36.78], [-0.27, 4.25, 35.2], [-1.8, 3.34, 33.62], [-0.27, 4.26, 30.51], [-1.81, 3.35, 28.93], [-0.26, 4.25, 27.34]], "largest_force_eV_per_A": 0.042}, "notes_on_the_results": {"warnings": ["YTaO₄'s bare levels, and so the dipole, are those of its partly filled plane, and may be far from a real surface's. So may the line-up, where the crystals hardly bond."]}, "run_times": ["structure search with the learned potential PET-MAD and D3 (246 atoms): 396 s on 16 vCPUs (AMD EPYC).", "r²SCAN+rVV10 potentials and edges of a bulk crystal in our DFT code, 2 runs (6 to 12 atoms): 4 to 5 s each on 16 vCPUs (AMD EPYC, Intel Xeon).", "HSE06 band edges of a bulk crystal in our DFT code, 2 runs (6 to 12 atoms): 6 to 12 s each on 16 vCPUs (AMD EPYC).", "r²SCAN+rVV10 relaxation of a slab in our DFT code, 3 runs (120 to 246 atoms): 59 to 1,309 s each on 16 vCPUs (AMD EPYC, Intel Xeon).", "r²SCAN+rVV10 single point of a slab in our DFT code, 3 runs (120 to 246 atoms): 52 to 478 s each on 16 vCPUs (AMD EPYC, Intel Xeon)."]}